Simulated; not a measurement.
{"formula": "InPo", "space_group": "R3m", "property": "Bader charges", "method": {"name": "r²SCAN+rVV10, with Bader's analysis of the density", "program": "our DFT code", "known_error": "In our tests on over 100 crystals, our DFT code's and VASP's mean charges of an element differed by 0.01 e in the median, and by about 0.3 e at most, in perchlorates, where our DFT code's match a calculation with all the electrons."}, "notes": ["A Bader charge is not an oxidation state: in a salt it's usually smaller, and in an alloy it also counts how the atoms share the space.", "Our own script averages the atoms' charges, and gives any maximum of the density on a bond between two like atoms of a non-metal or metalloid to those atoms.", "Electrons between the atoms, as in an electride, count as an atom's unless the density has a maximum there.", "The values leave out spin–orbit coupling.", "The remaining notes are on the crystal's structure and ground state.", "Nearly all the compounds of Po from which the hull is built are copies of like elements' compounds, so a missing competing phase is likelier than usual."], "caution": "The crystal's structure or ground state is in some doubt; see the notes after the results.", "values": {"mean_charges_e": {"In": 0.46, "Po": -0.46}, "mean_basin_volumes_Å3": {"In": 29.7, "Po": 46.2}}, "structure": {"cell": {"a": 4.43, "c": 26.796}, "sites": [["In", "3a", 0, 0, 0], ["In", "3a", 0, 0, 0.1038], ["Po", "3a", 0, 0, 0.2796], ["Po", "3a", 0, 0, 0.491]], "relaxed_in": "r²SCAN+rVV10", "starting_structure": "a guess, made by putting other elements into another crystal's structure, with its cell estimated from like compounds, by learned potentials and a fit to DFT's volumes"}, "ground_state": {"method": "r²SCAN+rVV10", "program": "our DFT code", "energy_above_hull_meV_per_atom": 0, "magnetic_order": "none"}, "notes_on_the_results": {"notes": ["The remaining notes are on the crystal's structure and ground state.", "The ground state's bands, in r²SCAN+rVV10, touch or overlap only slightly, and that functional can close a real gap."]}, "run_times": {"this_property": ["Our DFT code, r²SCAN+rVV10 single point with Bader charges (4 atoms, 338 k-points): 31 s on 4 vCPUs (Intel Xeon)."]}}